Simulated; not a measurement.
{"material": "R-3m SrZrN₂(10-14) on I-42d CuAlS₂(101)", "family": "junctions of semiconductors and insulators", "design": {"substrate": "CuAlS2", "film": "SrZrN2", "fit": 1}, "method": "One abrupt interface between two stoichiometric slabs in vacuum, at 0 K, with the film strained to the substrate. Indices are on the axes of each space group's standard setting. Each crystal was relaxed beforehand in r²SCAN+rVV10 in VASP. The learned potential PET-MAD ranked its faces and endings, and with D3 chose the arrangement, and but for magnetic metals and some other magnets set the film's thinning and inner displacements and each slab's far face, which DFT holds as they are. r²SCAN+rVV10 in our DFT code (PAW, 480 eV, dipole correction) relaxed up to 6 Å on each side of the interface, and the same atoms of each slab alone, for up to three pairs of endings. The values are those of the pair with the highest work of separation less the cost of its two cuts, which is the potential's less what the bare slabs gain in DFT. Band edges are those of the unstrained bulk crystals in HSE06, plus any spin–orbit shift from r²SCAN in VASP, lined up by the atoms' potentials in each slab's middle, and followed to the interface along any field there.", "check_against_measurements": {"summary": "The valence offsets were compared with published measurements on 103 pairs, whatever face was measured, and the conduction offsets on 40, many of them derived from measured gaps. They were 0.91 and 0.93 eV off (root mean square). Half of the valence offsets were within 0.38 eV, but 19 missed by over 1 eV, and the worst by 3.9 eV. Sorted afterwards, those with a face that is said to be made neutral by a partly filled plane, or with a warning of a field, did no better than predicting no change, and those with a gap of over 6 eV were about 1.2 eV off. The work and the dipole are unchecked. About a fifth of the library was added after this comparison: most of its magnets, ordered alloys and semimetals, every crystal of over 24 atoms, and those with Pr, Nd or a noble gas.", "properties": {"valence offset": {"bar": "missed, with a mean error in a change of 0.92 eV, against a bar of 0.35 and 1.76 for predicting no change", "least_change_taken_as_resolved": "0.95 eV"}, "conduction offset": {"bar": "missed, with a mean error in a change of 0.70 eV, against a bar of 0.35 and 1.42 for predicting no change", "least_change_taken_as_resolved": "0.95 eV"}}}, "known_limit": "Our DFT code often warns that a k-mesh, which is shifted off Γ, lacks the crystal's symmetry. For 107 bulk crystals with that warning, the HSE06 gaps were within 0.1 eV of VASP's. Its effect on the slabs is untested.", "warnings": ["Nothing tests how far the two crystals would react in time, or whether this interface could be grown. Other faces, endings or oxygen contents can give very different values."], "caution": "Some of these results are doubtful; see the notes after them.", "substrate": {"formula": "CuAlS2", "space_group": "I-42d", "lattice_lengths_A": [5.277, 5.277, 10.446], "face": "(101)", "cells_in_the_ending": 1, "outer_planes_before_relaxing": "Cu, S at 0.6 Å, Cu at 1.2 Å, S at 1.8 Å", "on_the_relaxed_bare_face": "each element's outermost atom lies at a depth of 0.0 Å for S, 0.5 Å for Cu and 1.9 Å for Al", "hse06_gap_eV": 3.14, "r2scan_rvv10_gap_without_spin_orbit_coupling_eV": 2.24, "spin_orbit_coupling_included": true, "bare_ionisation_energy_eV": 6.24, "bare_electron_affinity_eV": 3.11}, "film": {"formula": "SrZrN2", "space_group": "R-3m", "lattice_lengths_A": [3.37, 3.37, 17.731], "face": "(10-14)", "cells_in_the_ending": 1, "outer_planes_before_relaxing": "SrZrN, N at 0.3 Å, SrZrN at 2.5 Å, N at 2.8 Å", "on_the_relaxed_bare_face": "each element's outermost atom lies at a depth of 0.0 Å for Sr, 0.2 Å for N and 0.4 Å for Zr", "note": "The lattice lengths are the unstrained crystal's, and the bare levels the strained film's.", "hse06_gap_eV": 1.15, "r2scan_rvv10_gap_without_spin_orbit_coupling_eV": 0.6, "spin_orbit_coupling_included": true, "bare_ionisation_energy_eV": 3.35, "bare_electron_affinity_eV": 2.21}, "fit": "4 cells of SrZrN₂(10-14) on 3 of CuAlS₂(101), with [1-210] along [11-1], in 92.6 Å² and 256 atoms; the film is strained by +2.0% and −4.8% in the plane and +0.5% along its normal", "values": {"valence_offset_eV": 0.95, "conduction_offset_eV": -1.04, "work_of_separation_J_per_m2": 0.97, "shortest_distance_across_A": 1.84, "interface_dipole_eV": -1.94, "alignment": "straddling (type I), with the lower conduction edge in SrZrN₂ and the higher valence edge in SrZrN₂"}, "standard_errors": {}, "definitions": {"valence_offset_eV": "The film's valence edge less the substrate's.", "conduction_offset_eV": "The film's conduction edge less the substrate's.", "work_of_separation_J_per_m2": "The energy to part the interface into two relaxed slabs, with the film still strained.", "shortest_distance_across_A": "The shortest distance between an atom of the substrate and one of the film.", "interface_dipole_eV": "How far joining raises the film's levels against the substrate's, from where a common vacuum level puts them."}, "search": ["the learned potential PET-MAD, with D3's dispersion, relaxed 32 placings of 2 pairs of endings, and has a work of separation of 1.09 J/m² for this one", "CuAlS₂ ends, before relaxing and in one cell of its face, in Cu, S at 0.6 Å, Cu at 1.2 Å, S at 1.8 Å", "SrZrN₂ ends, before relaxing and in one cell of its face, in SrZrN, N at 0.3 Å, SrZrN at 2.5 Å, N at 2.8 Å"], "other_endings": ["in the same DFT with CuAlS₂ ending in S, Al at 0.6 Å, S at 1.1 Å, Al at 1.7 Å, which ranks 0.14 J/m² behind: valence offset +1.76 eV, conduction offset −0.23 eV, dipole −1.40 eV and work of separation 0.83 J/m², with a bare ionisation energy of 6.51 eV for CuAlS₂ and N–Al nearest across (its joined cell's furthest atom, of Al, moved 1.22 Å; less sure, for a rearranged joined cell)"], "bonding": "shortest distance across 1.84 Å (N–Cu, the film's atom first); contacts within 1.17 times their covalent radii and 0.7 Å of both atoms' shortest: N–Cu 3.2 per nm² at 1.84–1.93 Å, Sr–S 3.2 per nm² at 2.87–3.05 Å, Zr–S 2.2 per nm² at 3.17–3.26 Å, Sr–Cu 1.1 per nm² at 3.78 Å", "structure": {"cell_A": [[-2.639, 5.852, 0.0], [-13.193, -5.852, 0.0], [0.0, 0.0, 56.0]], "symbols": "S Al S Al S Cu S Cu S Al S Al S Cu S Cu S Al S Al S Cu S Cu S Al S Al S Cu S Cu S Al S Al S Cu S Cu S Al S Al S Cu S Cu S Al S Al S Cu S Cu S Al S Al S Cu S Cu S Al S Al S Cu S Cu S Al S Al S Cu S Cu S Al S Al S Cu S Cu S Al S Al S Cu S Cu N Sr Zr N N Sr Zr N N Sr Zr N N Sr Zr N N Sr Zr N N Sr Zr N N Sr Zr N N Sr Zr N N Sr Zr N N Sr Zr N N Sr Zr N N Sr Zr N N Sr Zr N N Sr Zr N N Sr Zr N N Sr Zr N N Sr Zr N N Sr Zr N N Sr Zr N N Sr Zr N N Sr Zr N N Sr Zr N N Sr Zr N N Sr Zr N N Sr Zr N N Sr Zr N N Sr Zr N N Sr Zr N N Sr Zr N N Sr Zr N N Sr Zr N N Sr Zr N N Sr Zr N N Sr Zr N N Sr Zr N N Sr Zr N N Sr Zr N N Sr Zr N N Sr Zr N N Sr Zr N", "substrate_atoms": 96, "positions_from_the_learned_potential_A": [[-9.23, 1.63, 6.82], [-8.33, 3.2, 7.98], [-3.97, 5.18, 7.75], [-5.27, 0.97, 8.46], [-6.5, 2.79, 9.16], [-5.12, 4.57, 9.62], [-9.26, 0.42, 10.27], [-7.96, 2.21, 10.82], [-3.95, 4.0, 11.5], [-5.28, -0.1, 12.05], [-6.56, 1.66, 12.64], [-5.28, 3.42, 13.22], [-3.96, -0.68, 13.78], [-7.92, 1.09, 14.4], [-3.99, 2.85, 14.99], [-5.28, -1.24, 15.58], [-6.6, 0.54, 16.2], [-5.28, 2.28, 16.76], [-6.56, 4.04, 17.35], [-2.64, -0.05, 17.93], [-9.24, 1.7, 18.49], [-7.92, 3.47, 19.11], [-3.95, 5.25, 19.71], [-5.28, 1.16, 20.32], [-6.59, 2.96, 20.85], [-5.25, 4.67, 21.46], [-9.22, 0.57, 22.0], [-7.98, 2.4, 22.52], [-3.97, 4.08, 23.25], [-10.53, -0.24, 23.64], [-6.77, 1.89, 24.25], [-5.0, 3.15, 25.02], [-3.95, 1.63, 6.82], [-3.05, 3.2, 7.98], [-11.89, -0.67, 7.75], [-13.18, -4.88, 8.46], [-14.42, -3.06, 9.16], [-13.04, -1.28, 9.62], [-3.99, 0.42, 10.27], [-2.68, 2.21, 10.82], [-11.86, -1.85, 11.5], [-2.64, 5.75, 12.05], [-1.28, 1.66, 12.64], [-13.19, -2.43, 13.22], [-14.51, -0.68, 13.78], [-2.64, 1.09, 14.4], [-11.91, -3.0, 14.99], [-2.64, 4.61, 15.58], [-1.32, 0.54, 16.2], [-13.19, -3.57, 16.76], [-14.48, -1.81, 17.35], [-13.19, -0.05, 17.93], [-3.96, 1.7, 18.49], [-2.64, 3.47, 19.11], [-11.9, -0.63, 19.73], [-13.1, -4.75, 20.4], [-14.46, -2.94, 20.88], [-13.12, -1.26, 21.51], [-3.83, 0.63, 22.0], [-2.54, 2.39, 22.67], [-11.86, -1.98, 23.35], [-5.6, 0.31, 23.24], [-1.46, 1.88, 24.49], [-10.42, -2.63, 25.06], [-11.87, -4.23, 6.82], [-10.97, -2.65, 7.98], [-6.61, -0.67, 7.75], [-10.54, 0.97, 8.46], [-9.14, -3.06, 9.16], [-7.76, -1.28, 9.62], [-14.54, 0.42, 10.27], [-10.6, -3.64, 10.82], [-6.58, -1.85, 11.5], [-10.55, -0.1, 12.05], [-11.84, 1.66, 12.64], [-7.92, -2.43, 13.22], [-9.24, -0.68, 13.78], [-13.19, 1.09, 14.4], [-9.27, 2.85, 14.99], [-10.55, -1.24, 15.58], [-11.87, 0.54, 16.2], [-10.55, 2.28, 16.76], [-9.2, -1.81, 17.35], [-7.92, -0.05, 17.93], [-11.87, -4.16, 18.49], [-10.55, -2.38, 19.11], [-6.6, -0.6, 19.68], [-10.57, 1.14, 20.25], [-9.21, -2.91, 20.84], [-7.92, -1.15, 21.41], [-14.36, 0.51, 22.19], [-10.35, -3.58, 22.64], [-6.61, -1.67, 23.21], [-0.39, 0.26, 23.42], [-11.51, 1.76, 24.24], [-7.89, -1.99, 25.07], [-8.04, -0.08, 48.96], [-13.35, -0.69, 49.18], [-10.06, 0.77, 48.76], [-10.85, -1.34, 48.76], [-10.19, 0.71, 46.66], [-7.61, 0.1, 46.51], [-11.01, -1.41, 46.55], [-13.03, -0.56, 46.4], [-11.04, -1.43, 44.24], [-9.82, 0.87, 44.09], [-13.12, -0.59, 44.09], [-7.28, 0.24, 43.94], [-13.19, -0.63, 41.79], [-10.65, -1.26, 41.64], [-7.36, 0.21, 41.64], [-9.44, 1.04, 41.49], [-7.43, 0.17, 39.34], [-12.81, -0.46, 39.19], [-9.52, 1.01, 39.19], [-10.27, -1.08, 39.04], [-9.59, 0.97, 36.89], [-7.05, 0.34, 36.74], [-10.35, -1.12, 36.74], [-12.43, -0.29, 36.59], [-10.43, -1.16, 34.44], [-9.21, 1.14, 34.29], [-12.51, -0.32, 34.29], [-6.67, 0.51, 34.14], [-12.58, -0.36, 31.99], [-10.04, -0.99, 31.84], [-6.75, 0.48, 31.84], [-8.83, 1.31, 31.69], [-6.84, 0.44, 29.52], [-12.29, -0.22, 29.42], [-8.87, 1.31, 29.37], [-9.66, -0.83, 29.27], [-9.08, 1.22, 27.21], [-7.79, 3.48, 26.58], [-11.14, 1.99, 27.12], [-11.84, -0.02, 27.04], [-1.45, 2.84, 48.96], [-6.76, 2.24, 49.18], [-3.46, 3.7, 48.76], [-4.25, 1.59, 48.76], [-3.59, 3.64, 46.66], [-14.21, -2.83, 46.51], [-4.41, 1.52, 46.55], [-6.43, 2.37, 46.4], [-4.44, 1.49, 44.24], [-3.22, 3.79, 44.09], [-6.52, 2.34, 44.09], [-13.88, -2.68, 43.94], [-6.6, 2.29, 41.79], [-4.06, 1.67, 41.64], [-13.96, -2.72, 41.64], [-2.84, 3.97, 41.49], [-14.03, -2.76, 39.34], [-6.21, 2.47, 39.19], [-2.92, 3.93, 39.19], [-3.68, 1.84, 39.04], [-2.99, 3.89, 36.89], [-13.65, -2.58, 36.74], [-3.76, 1.81, 36.74], [-5.83, 2.64, 36.59], [-3.83, 1.77, 34.44], [-2.61, 4.07, 34.29], [-5.91, 2.61, 34.29], [-13.27, -2.41, 34.14], [-5.99, 2.57, 31.99], [-3.45, 1.94, 31.84], [-13.34, -2.44, 31.84], [-2.23, 4.24, 31.69], [-13.43, -2.48, 29.6], [-5.64, 2.71, 29.34], [-2.25, 4.21, 29.37], [-3.07, 2.1, 29.26], [-2.37, 4.18, 27.2], [-14.47, 0.58, 26.54], [-4.44, 5.03, 27.18], [-5.14, 2.91, 26.9], [-9.36, 2.84, 48.96], [-12.03, -3.62, 49.18], [-8.74, -2.16, 48.76], [-12.17, 1.59, 48.76], [-8.87, -2.21, 46.66], [-8.93, 3.02, 46.51], [-12.32, 1.52, 46.55], [-11.71, -3.48, 46.4], [-12.36, 1.49, 44.24], [-8.5, -2.06, 44.09], [-11.8, -3.52, 44.09], [-8.6, 3.17, 43.94], [-11.88, -3.56, 41.79], [-11.97, 1.67, 41.64], [-8.68, 3.14, 41.64], [-8.12, -1.88, 41.49], [-8.75, 3.09, 39.34], [-11.49, -3.38, 39.19], [-8.2, -1.92, 39.19], [-11.59, 1.84, 39.04], [-8.27, -1.96, 36.89], [-8.37, 3.27, 36.74], [-11.67, 1.81, 36.74], [-11.11, -3.21, 36.59], [-11.75, 1.77, 34.44], [-7.89, -1.79, 34.29], [-11.19, -3.24, 34.29], [-7.99, 3.44, 34.14], [-11.26, -3.29, 31.99], [-11.36, 1.94, 31.84], [-8.07, 3.41, 31.84], [-7.51, -1.61, 31.69], [-8.16, 3.38, 29.53], [-10.97, -3.15, 29.36], [-7.56, -1.64, 29.38], [-11.01, 2.14, 29.26], [-7.72, -1.7, 27.0], [-6.49, 0.55, 26.72], [-9.85, -0.82, 27.17], [-10.61, -2.92, 26.94], [-2.76, 5.77, 48.96], [-5.44, -0.69, 49.18], [-2.15, 0.77, 48.76], [-5.57, 4.51, 48.76], [-2.27, 0.71, 46.66], [-15.53, 0.1, 46.51], [-5.73, 4.44, 46.55], [-5.12, -0.56, 46.4], [-5.76, 4.42, 44.24], [-1.9, 0.87, 44.09], [-5.21, -0.59, 44.09], [-15.2, 0.24, 43.94], [-5.28, -0.63, 41.79], [-5.38, 4.59, 41.64], [-15.28, 0.21, 41.64], [-1.52, 1.04, 41.49], [-15.35, 0.17, 39.34], [-4.89, -0.46, 39.19], [-1.6, 1.01, 39.19], [-5.0, 4.77, 39.04], [-1.67, 0.97, 36.89], [-14.97, 0.34, 36.74], [-5.08, 4.73, 36.74], [-4.51, -0.29, 36.59], [-5.15, 4.69, 34.44], [-1.29, 1.14, 34.29], [-4.59, -0.32, 34.29], [-14.59, 0.51, 34.14], [-4.67, -0.36, 31.99], [-4.76, 4.87, 31.84], [-14.66, 0.48, 31.84], [-0.91, 1.31, 31.69], [-14.74, 0.44, 29.6], [-4.32, -0.21, 29.39], [-0.93, 1.3, 29.41], [-4.4, 5.0, 29.29], [-1.02, 1.2, 27.29], [-13.16, -2.33, 26.53], [-3.09, 2.03, 27.09], [-3.83, -0.01, 26.99]], "relaxed_positions_A": [[-9.23, 1.63, 6.82], [-8.33, 3.2, 7.98], [-3.97, 5.18, 7.75], [-5.27, 0.97, 8.46], [-6.5, 2.79, 9.16], [-5.12, 4.57, 9.62], [-9.26, 0.42, 10.27], [-7.96, 2.21, 10.82], [-3.95, 4.0, 11.5], [-5.28, -0.1, 12.05], [-6.56, 1.66, 12.64], [-5.28, 3.42, 13.22], [-3.96, -0.68, 13.78], [-7.92, 1.09, 14.4], [-3.99, 2.85, 14.99], [-5.28, -1.24, 15.58], [-6.6, 0.54, 16.2], [-5.28, 2.28, 16.76], [-6.56, 4.04, 17.35], [-2.64, -0.05, 17.93], [-9.24, 1.7, 18.49], [-7.92, 3.47, 19.11], [-3.97, 5.24, 19.72], [-5.27, 1.16, 20.32], [-6.59, 2.97, 20.87], [-5.25, 4.67, 21.51], [-9.16, 0.6, 21.95], [-7.93, 2.4, 22.59], [-4.0, 4.08, 23.33], [-10.72, -0.1, 23.34], [-6.77, 1.83, 24.33], [-5.0, 3.11, 25.13], [-3.95, 1.63, 6.82], [-3.05, 3.2, 7.98], [-11.89, -0.67, 7.75], [-13.18, -4.88, 8.46], [-14.42, -3.06, 9.16], [-13.04, -1.28, 9.62], [-3.99, 0.42, 10.27], [-2.68, 2.21, 10.82], [-11.86, -1.85, 11.5], [-2.64, 5.75, 12.05], [-1.28, 1.66, 12.64], [-13.19, -2.43, 13.22], [-14.51, -0.68, 13.78], [-2.64, 1.09, 14.4], [-11.91, -3.0, 14.99], [-2.64, 4.61, 15.58], [-1.32, 0.54, 16.2], [-13.19, -3.57, 16.76], [-14.48, -1.81, 17.35], [-13.19, -0.05, 17.93], [-3.96, 1.7, 18.49], [-2.64, 3.47, 19.11], [-11.92, -0.63, 19.72], [-13.16, -4.72, 20.37], [-14.51, -2.92, 20.9], [-13.16, -1.24, 21.53], [-3.82, 0.65, 22.01], [-2.54, 2.4, 22.75], [-11.9, -1.93, 23.33], [-5.54, 0.29, 23.31], [-1.47, 1.86, 24.56], [-10.31, -3.03, 25.36], [-11.87, -4.23, 6.82], [-10.97, -2.65, 7.98], [-6.61, -0.67, 7.75], [-10.54, 0.97, 8.46], [-9.14, -3.06, 9.16], [-7.76, -1.28, 9.62], [-14.54, 0.42, 10.27], [-10.6, -3.64, 10.82], [-6.58, -1.85, 11.5], [-10.55, -0.1, 12.05], [-11.84, 1.66, 12.64], [-7.92, -2.43, 13.22], [-9.24, -0.68, 13.78], [-13.19, 1.09, 14.4], [-9.27, 2.85, 14.99], [-10.55, -1.24, 15.58], [-11.87, 0.54, 16.2], [-10.55, 2.28, 16.76], [-9.2, -1.81, 17.35], [-7.92, -0.05, 17.93], [-11.87, -4.16, 18.49], [-10.55, -2.38, 19.11], [-6.59, -0.6, 19.69], [-10.58, 1.13, 20.26], [-9.21, -2.9, 20.82], [-7.89, -1.18, 21.43], [-14.42, 0.55, 22.14], [-10.44, -3.52, 22.6], [-6.59, -1.68, 23.24], [-0.37, 0.27, 23.47], [-11.53, 1.84, 24.11], [-7.85, -2.09, 25.14], [-8.04, -0.14, 49.14], [-13.35, -0.75, 49.37], [-10.06, 0.71, 48.94], [-10.85, -1.4, 48.95], [-10.19, 0.65, 46.84], [-7.61, 0.04, 46.7], [-11.01, -1.47, 46.73], [-13.03, -0.62, 46.59], [-11.04, -1.49, 44.42], [-9.82, 0.81, 44.27], [-13.12, -0.65, 44.27], [-7.28, 0.18, 44.12], [-13.19, -0.69, 41.97], [-10.65, -1.32, 41.82], [-7.36, 0.15, 41.82], [-9.44, 0.98, 41.67], [-7.43, 0.11, 39.52], [-12.81, -0.52, 39.37], [-9.52, 0.95, 39.37], [-10.27, -1.14, 39.22], [-9.59, 0.91, 37.07], [-7.05, 0.28, 36.92], [-10.35, -1.18, 36.92], [-12.43, -0.34, 36.77], [-10.43, -1.22, 34.62], [-9.21, 1.08, 34.47], [-12.51, -0.38, 34.47], [-6.67, 0.45, 34.33], [-12.58, -0.42, 32.17], [-10.04, -1.05, 32.02], [-6.75, 0.42, 32.02], [-8.83, 1.25, 31.88], [-6.85, 0.36, 29.7], [-12.31, -0.3, 29.58], [-8.86, 1.25, 29.55], [-9.65, -0.91, 29.43], [-9.06, 1.17, 27.39], [-7.78, 3.44, 26.72], [-11.08, 1.92, 27.34], [-11.81, -0.04, 27.16], [-1.45, 2.79, 49.14], [-6.76, 2.18, 49.37], [-3.46, 3.64, 48.94], [-4.25, 1.53, 48.95], [-3.59, 3.58, 46.84], [-14.21, -2.89, 46.7], [-4.41, 1.46, 46.73], [-6.43, 2.31, 46.59], [-4.44, 1.44, 44.42], [-3.22, 3.73, 44.27], [-6.52, 2.28, 44.27], [-13.88, -2.74, 44.12], [-6.6, 2.23, 41.97], [-4.06, 1.61, 41.82], [-13.96, -2.78, 41.82], [-2.84, 3.91, 41.67], [-14.03, -2.82, 39.52], [-6.21, 2.41, 39.37], [-2.92, 3.87, 39.37], [-3.68, 1.78, 39.22], [-2.99, 3.83, 37.07], [-13.65, -2.64, 36.92], [-3.76, 1.75, 36.92], [-5.83, 2.58, 36.77], [-3.83, 1.71, 34.62], [-2.61, 4.01, 34.47], [-5.91, 2.55, 34.47], [-13.27, -2.47, 34.33], [-5.99, 2.51, 32.17], [-3.45, 1.88, 32.02], [-13.34, -2.5, 32.02], [-2.23, 4.18, 31.88], [-13.44, -2.55, 29.76], [-5.65, 2.65, 29.5], [-2.26, 4.15, 29.56], [-3.09, 2.04, 29.42], [-2.39, 4.12, 27.38], [-14.51, 0.5, 26.84], [-4.46, 4.96, 27.35], [-5.17, 2.85, 27.03], [-9.36, 2.79, 49.14], [-12.03, -3.68, 49.37], [-8.74, -2.22, 48.94], [-12.17, 1.53, 48.95], [-8.87, -2.27, 46.84], [-8.93, 2.96, 46.7], [-12.32, 1.46, 46.73], [-11.71, -3.54, 46.59], [-12.36, 1.44, 44.42], [-8.5, -2.12, 44.27], [-11.8, -3.58, 44.27], [-8.6, 3.11, 44.12], [-11.88, -3.62, 41.97], [-11.97, 1.61, 41.82], [-8.68, 3.08, 41.82], [-8.12, -1.94, 41.67], [-8.75, 3.03, 39.52], [-11.49, -3.44, 39.37], [-8.2, -1.98, 39.37], [-11.59, 1.78, 39.22], [-8.27, -2.02, 37.07], [-8.37, 3.21, 36.92], [-11.67, 1.75, 36.92], [-11.11, -3.27, 36.77], [-11.75, 1.71, 34.62], [-7.89, -1.85, 34.47], [-11.19, -3.3, 34.47], [-7.99, 3.38, 34.33], [-11.26, -3.35, 32.17], [-11.36, 1.88, 32.02], [-8.07, 3.35, 32.02], [-7.51, -1.67, 31.88], [-8.18, 3.32, 29.71], [-10.98, -3.21, 29.56], [-7.54, -1.69, 29.65], [-10.99, 2.07, 29.44], [-7.75, -1.75, 27.04], [-6.51, 0.49, 26.85], [-9.83, -0.9, 27.35], [-10.68, -2.97, 27.16], [-2.76, 5.71, 49.14], [-5.44, -0.75, 49.37], [-2.15, 0.71, 48.94], [-5.57, 4.45, 48.95], [-2.27, 0.65, 46.84], [-15.53, 0.04, 46.7], [-5.73, 4.38, 46.73], [-5.12, -0.62, 46.59], [-5.76, 4.36, 44.42], [-1.9, 0.81, 44.27], [-5.2, -0.65, 44.27], [-15.2, 0.18, 44.12], [-5.28, -0.69, 41.97], [-5.38, 4.53, 41.82], [-15.28, 0.15, 41.82], [-1.52, 0.98, 41.67], [-15.35, 0.11, 39.52], [-4.89, -0.52, 39.37], [-1.6, 0.95, 39.37], [-5.0, 4.71, 39.22], [-1.67, 0.91, 37.07], [-14.97, 0.28, 36.92], [-5.08, 4.67, 36.92], [-4.51, -0.34, 36.77], [-5.15, 4.63, 34.62], [-1.29, 1.08, 34.47], [-4.59, -0.38, 34.47], [-14.59, 0.45, 34.33], [-4.67, -0.42, 32.17], [-4.76, 4.81, 32.02], [-14.66, 0.42, 32.02], [-0.91, 1.25, 31.88], [-14.75, 0.38, 29.73], [-4.33, -0.27, 29.56], [-0.94, 1.24, 29.58], [-4.41, 4.93, 29.45], [-1.07, 1.14, 27.45], [-13.19, -2.39, 26.68], [-3.11, 1.97, 27.27], [-3.86, -0.08, 27.15]], "largest_force_eV_per_A": 0.059}, "notes_on_the_results": {"warnings": ["In the slab of SrZrN₂, the elements' potentials have shifted from the bulk's by amounts that differ by 0.32 eV, and their mean places its edges.", "The joined cell has rearranged, moving an atom of Cu in CuAlS₂ by 3.0 Å, and another search could end elsewhere."]}, "run_times": ["structure search with the learned potential PET-MAD and D3 (256 atoms): 582 s on 16 vCPUs (AMD EPYC).", "r²SCAN+rVV10 potentials and edges of a bulk crystal in our DFT code, 2 runs (4 to 8 atoms): 5 to 6 s each on 16 vCPUs (AMD EPYC).", "HSE06 band edges of a bulk crystal in our DFT code, 2 runs (4 to 8 atoms): 13 to 15 s each on 16 vCPUs (AMD EPYC).", "r²SCAN+rVV10 relaxation of a slab in our DFT code, 5 runs (96 to 256 atoms): 140 to 3,760 s each on 16 vCPUs (Intel Xeon).", "r²SCAN+rVV10 single point of a slab in our DFT code, 5 runs (96 to 256 atoms): 74 to 588 s each on 16 vCPUs (Intel Xeon)."]}